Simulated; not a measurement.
{"formula": "RaPdCl5", "space_group": "Immm", "property": "band gap", "method": {"name": "HSE06, without phonons or spin–orbit coupling", "program": "dft", "known_error": "We have no test on such magnets, and in our tests on 44 magnetic insulators of 3d metals HSE06 missed the measured gap by 0.7 eV on average."}, "notes": ["Whether the gap is direct is judged in the zone of the magnetic cell, which is twice as large as the crystal's primitive cell and folds its bands.", "HSE06 with spin–orbit coupling isn't set up here for magnets.", "Spin–orbit coupling, which is left out, may change this gap.", "The remaining notes are on the crystal's structure and ground state.", "Nearly all the compounds of Ra from which the hull is built are copies of like elements' compounds, so a missing competing phase is likelier than usual.", "r²SCAN+rVV10 can choose the wrong magnetic order, or give one to a crystal that really has none."], "values": {"band_gap_eV": 1.42, "gap_type": "indirect", "least_direct_gap_eV": 1.59, "band_gap_with_spin_orbit_eV": null, "sizes_of_the_largest_moments_within_atomic_spheres_μB": {"Pd": 0.44}}, "structure": {"cell": {"a": 5.065, "b": 6.687, "c": 10.776}, "sites": [["Ra", "2a", 0, 0, 0], ["Pd", "2c", 0.5, 0.5, 0], ["Cl", "2d", 0.5, 0, 0.5], ["Cl", "8l", 0, 0.2509, 0.3516]], "relaxed_in": "r²SCAN+rVV10", "starting_structure": "a guess, made by putting other elements into another crystal's structure, with its cell estimated from like compounds, by learned potentials and a fit to DFT's volumes"}, "ground_state": {"method": "r²SCAN+rVV10", "program": "dft", "energy_above_hull_meV_per_atom": 0, "band_gap_eV": 0.21, "magnetic_order": "antiferromagnetic"}, "run_times": {"this_property": ["HSE06 single point with band energies, 2 runs (14 atoms, 18 k-points, spin-polarised): 16 s (bands at 5 k-points) and 30 s (bands at 9 k-points) on 32 vCPUs (AMD EPYC)."]}}